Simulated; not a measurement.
{"formula": "Sc2SiSb", "space_group": "Cmcm", "property": "plasma frequency and Fermi velocity", "method": {"name": "r²SCAN", "program": "The DFT code and BoltzTraP2 26.3.1", "known_error": "In our tests on 28 metals, its plasma frequencies missed the measured ones by 13% in the median and were mostly too high, most of all in the magnets Fe and FeSn, at 1.7 and 2.6 times the measured."}, "notes": ["BoltzTraP2 interpolated the bands from 495 irreducible k-points. The sums over the Fermi surface are at 300 K, without spin–orbit coupling. The plasma frequency is Drude's, unscreened. All electrons are taken to have one mean free path λ, which isn't calculated. Correlations that make electrons heavier are left out."], "values": {"plasma_frequency_eV": 2.52, "rms_fermi_velocity_1e5_m_per_s": 4.17, "resistivity_times_mean_free_path_1e-16_ohm_m2": 33.0, "lowest_plasma_frequency_eV": 1.65, "highest_plasma_frequency_eV": 3.44, "resistivity_times_mean_free_path_along_best_axis_1e-16_ohm_m2": 17.2, "resistivity_times_mean_free_path_along_worst_axis_1e-16_ohm_m2": 81.3}, "structure": {"cell": {"a": 4.164, "b": 21.63, "c": 3.854}, "sites": [["Sc", "4c", 0, 0.0588, 0.25], ["Sc", "4c", 0, 0.3274, 0.25], ["Si", "4c", 0, 0.4619, 0.25], ["Sb", "4c", 0, 0.1894, 0.25]], "relaxed_in": "r²SCAN", "starting_structure": "a guess, made by putting other elements into a known structure and scaling its cell"}, "ground_state": {"method": "r²SCAN", "program": "dft", "energy_above_hull_meV_per_atom": 96, "magnetic_order": "none"}, "notes_on_the_results": {"notes": ["The plasma frequency is 3.44 eV along c, 2.11 along b and 1.65 along a, with a root mean square of 2.52. On their own k-mesh, these sums have 0.30 states per eV and atom at the Fermi level.", "The resistivity times λ is 17.2 × 10⁻¹⁶ Ω m² along c, 48.6 along b and 81.3 along a, with a harmonic mean of 33.0."]}, "run_times": {"this_property": ["r²SCAN single point with band energies (8 atoms, 240 k-points, bands at 96 k-points): 15 s on 4 vCPUs (AMD EPYC).", "r²SCAN single point with band energies, 4 runs (8 atoms, 240 k-points): from 6 s (bands at 215 k-points) to 14 s (bands at 320 k-points) on 16 vCPUs (AMD EPYC), summing to 45 s.", "BoltzTraP2, band interpolation and Boltzmann transport, 3 runs (8 atoms, 7 bands): from 4 s (96 irreducible k-points) to 5 s (495 irreducible k-points) on 4 vCPUs (AMD EPYC), summing to 13 s.", "Together these used 14 vCPU-minutes."]}}